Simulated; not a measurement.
{"series": "Local modes of N_Si(0) across hosts", "what_changes": "the host", "about": "These values are gathered from the members' own records, and the series may have further members that aren't given here. A pair of members is compared in the methods that have both. The methods disagree on it if two put it in opposite orders, each by more than any stated margin, and it's otherwise too close to tell if one is within that margin. Signs are counted likewise. A percentage is null where the mean size is within the margin. Agreement between methods doesn't show that they're right.", "quantities": [{"quantity": "the harmonic wavenumber of the highest local vibrational mode of the defect's light atoms and their neighbours, in cm⁻¹", "methods_and_checks": ["Plane-wave PAW DFT in VASP, by finite displacements, in cells of 64 to 224 sites. Each method relaxes the defect itself, on one fixed lattice. A mode counts as local only outside the host's phonon bands, so a defect with none may still vibrate faster than one whose mode lies in a gap between them. Another method's value is for the mode that is highest in r²SCAN, though it may not be that method's own highest. It's r²SCAN's value times their ratio, which may be from a smaller cell or fewer k-points. A small v is a vacancy. For modes of heavier atoms, r²SCAN passed a check against 45 measured lines in semiconductors, with none in an oxide. It found no mode for one. Its harmonic values of the rest were 2.0% off on average and 9% at worst, and its changes between defects in one host were 8% off, with the right sign in 269 of the 270 that were over 3%. HSE06 was about 2% off, and PBEsol and RPBE 3 to 4% too low."], "members": [{"member": "SiGe, ordered as zinc blende (the real alloy is random)", "note": "In r²SCAN no such mode was found. It's sensitive to the cell's size."}, {"member": "silicon", "note": "In r²SCAN it lies 26% above the host's phonon bands. The light atom with the largest share is N (78%), which is nearest to Si at 1.84 Å and Si at 1.85 Å.", "r²SCAN": 656.0, "HSE06": 680.0, "PBEsol": 641.0, "RPBE": 632.0}, {"member": "β-Si₃N₄", "note": "In r²SCAN it lies in the gap between the host's phonon bands, from 735 to 854 cm⁻¹. It's mostly a motion of the atoms about the light ones. The defect's other atoms may have a mode that lies higher, and above the bands.", "r²SCAN": 830.0, "HSE06": 834.0, "PBEsol": 832.0, "RPBE": 830.0}], "agreement": {"margin": 10.0, "all methods": {"on_each_member's_sign": {"agree": 2, "disagree": 0}, "on_each_pair's_order": {"agree": 1, "disagree": 0}}, "HSE06 against r²SCAN": {"on_each_member's_sign": {"agree": 2, "disagree": 0}, "on_each_pair's_order": {"agree": 1, "disagree": 0}, "mean_difference": 14.0, "mean_absolute_difference_as_percent_of_the_mean_size": 1.9, "mean_absolute_difference_in_changes_between_members_as_percent_of_their_mean_size": 11.5}, "PBEsol against r²SCAN": {"on_each_member's_sign": {"agree": 2, "disagree": 0}, "on_each_pair's_order": {"agree": 1, "disagree": 0}, "mean_difference": -6.5, "mean_absolute_difference_as_percent_of_the_mean_size": 1.1, "mean_absolute_difference_in_changes_between_members_as_percent_of_their_mean_size": 9.8}, "RPBE against r²SCAN": {"on_each_member's_sign": {"agree": 2, "disagree": 0}, "on_each_pair's_order": {"agree": 1, "disagree": 0}, "mean_difference": -12.0, "mean_absolute_difference_as_percent_of_the_mean_size": 1.6, "mean_absolute_difference_in_changes_between_members_as_percent_of_their_mean_size": 13.8}}}]}